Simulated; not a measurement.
{"series": "Diffusion of O as an interstitial along grain boundaries of RhAl (CsCl type)", "what_changes": "the boundary", "about": "These values are gathered from the members' own records, and the series may have further members that aren't given here. A pair of members is compared in the methods that have both. The methods disagree on it if two put it in opposite orders, each by more than any stated margin, and it's otherwise too close to tell if one is within that margin. Signs are counted likewise. A percentage is null where the mean size is within the margin. Agreement between methods doesn't show that they're right.", "quantities": [{"quantity": "migration barrier in the easiest direction, in eV", "methods_and_checks": ["r²SCAN forms and saddles in the DFT code, from a learned potential's search, with the other methods as single points on those structures, scaled to their own lattices. They're at 0 K, with one defect in a small periodic cell. Each migration barrier counts from the lowest state in its own cell, so a boundary that binds the mover can have a higher one than the crystal and still carry more. A migration barrier leaves out the cost of forming the defect. Antisites weren't sought beside a guest, while one of the host's own defects stands for any small group that was found with that atom less or more. Too few measurements could be compared to pass or fail our migration barriers in conducting compounds. The mean error of r²SCAN was 1.56 eV for 3 loosely measured activation energies of guests in films of TiN (205% of their size, with all of ours too high). Such measurements disagree widely, and a film may have open gaps between its grains."], "members": [{"member": "Σ3 (112)[1-10] symmetric tilt boundary", "r²SCAN": 1.44, "PBEsol": 1.25, "RPBE": 1.28}, {"member": "Σ5 (310)[001] symmetric tilt boundary", "r²SCAN": 1.12, "PBEsol": 0.89, "RPBE": 0.95}, {"member": "Σ3 (111)[1-10] symmetric tilt boundary", "r²SCAN": 0.41, "PBEsol": 0.26, "RPBE": 0.38}], "agreement": {"margin": 0.05, "all methods": {"on_each_member's_sign": {"agree": 3, "disagree": 0}, "on_each_pair's_order": {"agree": 3, "disagree": 0}}, "PBEsol against r²SCAN": {"on_each_member's_sign": {"agree": 3, "disagree": 0}, "on_each_pair's_order": {"agree": 3, "disagree": 0}, "mean_difference": -0.19, "mean_absolute_difference_as_percent_of_the_mean_size": 19.2, "mean_absolute_difference_in_changes_between_members_as_percent_of_their_mean_size": 7.8}, "RPBE against r²SCAN": {"on_each_member's_sign": {"agree": 3, "disagree": 0}, "on_each_pair's_order": {"agree": 3, "disagree": 0}, "mean_difference": -0.12, "mean_absolute_difference_as_percent_of_the_mean_size": 12.1, "mean_absolute_difference_in_changes_between_members_as_percent_of_their_mean_size": 13.6}}}, {"quantity": "segregation energy of the lowest state, in eV (negative where it's bound)", "methods_and_checks": ["r²SCAN forms and saddles in the DFT code, from a learned potential's search, with the other methods as single points on those structures, scaled to their own lattices. They're at 0 K, with one defect in a small periodic cell. Each migration barrier counts from the lowest state in its own cell, so a boundary that binds the mover can have a higher one than the crystal and still carry more. A migration barrier leaves out the cost of forming the defect. Antisites weren't sought beside a guest, while one of the host's own defects stands for any small group that was found with that atom less or more. Too few measurements could be compared to pass or fail our migration barriers in conducting compounds. The mean error of r²SCAN was 1.56 eV for 3 loosely measured activation energies of guests in films of TiN (205% of their size, with all of ours too high). Such measurements disagree widely, and a film may have open gaps between its grains. The perfect crystal's energy, from which a segregation energy counts, is corrected to a cell of 432 sites, by r²SCAN's change there, in every method. "], "members": [{"member": "Σ3 (112)[1-10] symmetric tilt boundary", "r²SCAN": -1.61, "PBEsol": -1.56, "RPBE": -1.43}, {"member": "Σ5 (310)[001] symmetric tilt boundary", "r²SCAN": -2.87, "PBEsol": -2.74, "RPBE": -2.57}, {"member": "Σ3 (111)[1-10] symmetric tilt boundary", "r²SCAN": -1.14, "PBEsol": -1.06, "RPBE": -1.01}], "agreement": {"margin": 0.05, "all methods": {"on_each_member's_sign": {"agree": 3, "disagree": 0}, "on_each_pair's_order": {"agree": 3, "disagree": 0}}, "PBEsol against r²SCAN": {"on_each_member's_sign": {"agree": 3, "disagree": 0}, "on_each_pair's_order": {"agree": 3, "disagree": 0}, "mean_difference": 0.0867, "mean_absolute_difference_as_percent_of_the_mean_size": 4.6, "mean_absolute_difference_in_changes_between_members_as_percent_of_their_mean_size": 4.6}, "RPBE against r²SCAN": {"on_each_member's_sign": {"agree": 3, "disagree": 0}, "on_each_pair's_order": {"agree": 3, "disagree": 0}, "mean_difference": 0.203, "mean_absolute_difference_as_percent_of_the_mean_size": 10.9, "mean_absolute_difference_in_changes_between_members_as_percent_of_their_mean_size": 9.8}}}, {"quantity": "migration barrier in the easiest direction less the perfect crystal's, in eV", "methods_and_checks": ["r²SCAN forms and saddles in the DFT code, from a learned potential's search, with the other methods as single points on those structures, scaled to their own lattices. They're at 0 K, with one defect in a small periodic cell. Each migration barrier counts from the lowest state in its own cell, so a boundary that binds the mover can have a higher one than the crystal and still carry more. A migration barrier leaves out the cost of forming the defect. Antisites weren't sought beside a guest, while one of the host's own defects stands for any small group that was found with that atom less or more. Too few measurements could be compared to pass or fail our migration barriers in conducting compounds. The mean error of r²SCAN was 1.56 eV for 3 loosely measured activation energies of guests in films of TiN (205% of their size, with all of ours too high). Such measurements disagree widely, and a film may have open gaps between its grains."], "members": [{"member": "Σ3 (112)[1-10] symmetric tilt boundary", "r²SCAN": 0.99, "PBEsol": 0.99, "RPBE": 0.9}, {"member": "Σ5 (310)[001] symmetric tilt boundary", "r²SCAN": 0.67, "PBEsol": 0.63, "RPBE": 0.58}, {"member": "Σ3 (111)[1-10] symmetric tilt boundary", "r²SCAN": -0.04, "PBEsol": 0.01, "RPBE": 0.01}], "agreement": {"margin": 0.05, "all methods": {"on_each_member's_sign": {"agree": 2, "disagree": 0, "too_close_to_tell": 1}, "on_each_pair's_order": {"agree": 3, "disagree": 0}}, "PBEsol against r²SCAN": {"on_each_member's_sign": {"agree": 2, "disagree": 0, "too_close_to_tell": 1}, "on_each_pair's_order": {"agree": 3, "disagree": 0}, "mean_difference": 0.00333, "mean_absolute_difference_as_percent_of_the_mean_size": 5.3, "mean_absolute_difference_in_changes_between_members_as_percent_of_their_mean_size": 8.7}, "RPBE against r²SCAN": {"on_each_member's_sign": {"agree": 2, "disagree": 0, "too_close_to_tell": 1}, "on_each_pair's_order": {"agree": 3, "disagree": 0}, "mean_difference": -0.0433, "mean_absolute_difference_as_percent_of_the_mean_size": 13.5, "mean_absolute_difference_in_changes_between_members_as_percent_of_their_mean_size": 13.6}}}, {"quantity": "activation energy of that mover's dilute flux in the easiest direction less the perfect crystal's, in eV (with the segregation energy counted)", "methods_and_checks": ["r²SCAN forms and saddles in the DFT code, from a learned potential's search, with the other methods as single points on those structures, scaled to their own lattices. They're at 0 K, with one defect in a small periodic cell. Each migration barrier counts from the lowest state in its own cell, so a boundary that binds the mover can have a higher one than the crystal and still carry more. A migration barrier leaves out the cost of forming the defect. Antisites weren't sought beside a guest, while one of the host's own defects stands for any small group that was found with that atom less or more. Too few measurements could be compared to pass or fail our migration barriers in conducting compounds. The mean error of r²SCAN was 1.56 eV for 3 loosely measured activation energies of guests in films of TiN (205% of their size, with all of ours too high). Such measurements disagree widely, and a film may have open gaps between its grains. The perfect crystal's energy, from which a segregation energy counts, is corrected to a cell of 432 sites, by r²SCAN's change there, in every method. "], "members": [{"member": "Σ3 (112)[1-10] symmetric tilt boundary", "r²SCAN": -0.62, "PBEsol": -0.57, "RPBE": -0.53}, {"member": "Σ5 (310)[001] symmetric tilt boundary", "r²SCAN": -2.21, "PBEsol": -2.11, "RPBE": -1.99}, {"member": "Σ3 (111)[1-10] symmetric tilt boundary", "r²SCAN": -1.17, "PBEsol": -1.06, "RPBE": -1.0}], "agreement": {"margin": 0.05, "all methods": {"on_each_member's_sign": {"agree": 3, "disagree": 0}, "on_each_pair's_order": {"agree": 3, "disagree": 0}}, "PBEsol against r²SCAN": {"on_each_member's_sign": {"agree": 3, "disagree": 0}, "on_each_pair's_order": {"agree": 3, "disagree": 0}, "mean_difference": 0.0867, "mean_absolute_difference_as_percent_of_the_mean_size": 6.5, "mean_absolute_difference_in_changes_between_members_as_percent_of_their_mean_size": 3.8}, "RPBE against r²SCAN": {"on_each_member's_sign": {"agree": 3, "disagree": 0}, "on_each_pair's_order": {"agree": 3, "disagree": 0}, "mean_difference": 0.16, "mean_absolute_difference_as_percent_of_the_mean_size": 12.0, "mean_absolute_difference_in_changes_between_members_as_percent_of_their_mean_size": 8.2}}}]}